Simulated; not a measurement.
{"formula": "FrAgGeF6", "space_group": "P312", "property": "Bader charges", "method": {"name": "r²SCAN, with Bader's analysis of the density", "program": "our DFT code", "known_error": "In our tests on over 100 crystals, our DFT code's and VASP's mean charges of an element differed by 0.01 e in the median, and by about 0.3 e at most, in perchlorates, where our DFT code's match a calculation with all the electrons."}, "notes": ["A Bader charge is not an oxidation state: in a salt it's usually smaller, and in an alloy it also counts how the atoms share the space.", "Our own script averages the atoms' charges, and gives any maximum of the density on a bond between two like atoms of a non-metal or metalloid to those atoms.", "The values leave out spin–orbit coupling.", "The remaining notes are on the crystal's structure and ground state.", "Nearly all the compounds of Fr from which the hull is built are copies of like elements' compounds, so a missing competing phase is likelier than usual.", "r²SCAN puts Cu's and Ag's filled d levels too high, so such a compound's gap is typically 1 to 2 eV too narrow, and can close.", "With spin–orbit coupling a gap in r²SCAN is usually too narrow, so it needn't be nearer the real one than the gap without."], "structure": {"cell": {"a": 5.91, "c": 6.176}, "sites": [["Fr", "1a", 0, 0, 0], ["Ag", "1d", "1/3", "2/3", 0.5], ["Ge", "1f", "2/3", "1/3", 0.5], ["F", "6l", 0.4207, 0.0795, 0.6687]], "relaxed_in": "r²SCAN", "starting_structure": "a guess, made by putting other elements into another crystal's structure, with its cell estimated from like compounds, by learned potentials and a fit to DFT's volumes"}, "values": {"mean_charges_e": {"Fr": 0.97, "Ag": 0.8, "Ge": 2.79, "F": -0.76}, "mean_basin_volumes_Å3": {"Fr": 42.9, "Ag": 22.2, "Ge": 5.5, "F": 16.0}}, "ground_state": {"method": "r²SCAN", "program": "our DFT code", "energy_above_hull_meV_per_atom": 23, "magnetic_order": "none"}, "notes_on_the_results": {"notes": ["The basins leave out 11% of the cell, where the density is under 0.001 electrons per bohr³."]}, "run_times": {"this_property": ["Our DFT code, r²SCAN single point with Bader charges (9 atoms, 294 k-points): 33 s on 4 vCPUs (Intel Xeon)."]}}